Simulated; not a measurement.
{"material": "Pm-3m RbHgF₃(100) on Fm-3m NaI(100)", "family": "junctions of semiconductors and insulators", "design": {"substrate": "NaI", "film": "RbHgF3", "fit": 1}, "method": "One abrupt interface between two stoichiometric slabs in vacuum, at 0 K, with the film strained to the substrate. Indices are on the axes of each space group's standard setting. Each crystal was relaxed beforehand in r²SCAN+rVV10 in VASP. The learned potential PET-MAD ranked its faces and endings, and with D3 chose the arrangement, and but for magnetic metals and some other magnets set the film's thinning and inner displacements and each slab's far face, which DFT holds as they are. r²SCAN+rVV10 in our DFT code (PAW, 480 eV, dipole correction) relaxed up to 6 Å on each side of the interface, and the same atoms of each slab alone, for up to three pairs of endings. The values are those of the pair with the highest work of separation less the cost of its two cuts, which is the potential's less what the bare slabs gain in DFT. Band edges are those of the unstrained bulk crystals in HSE06, plus any spin–orbit shift from r²SCAN in VASP, lined up by the atoms' potentials in each slab's middle, and followed to the interface along any field there.", "check_against_measurements": {"summary": "The valence offsets were compared with published measurements on 103 pairs, whatever face was measured, and the conduction offsets on 40, many of them derived from measured gaps. They were 0.91 and 0.93 eV off (root mean square). Half of the valence offsets were within 0.38 eV, but 19 missed by over 1 eV, and the worst by 3.9 eV. Sorted afterwards, those with a face that is said to be made neutral by a partly filled plane, or with a warning of a field, did no better than predicting no change, and those with a gap of over 6 eV were about 1.2 eV off. The work and the dipole are unchecked. About a fifth of the library was added after this comparison: most of its magnets, ordered alloys and semimetals, every crystal of over 24 atoms, and those with Pr, Nd or a noble gas.", "properties": {"valence offset": {"bar": "missed, with a mean error in a change of 0.92 eV, against a bar of 0.35 and 1.76 for predicting no change", "least_change_taken_as_resolved": "0.95 eV"}, "conduction offset": {"bar": "missed, with a mean error in a change of 0.70 eV, against a bar of 0.35 and 1.42 for predicting no change", "least_change_taken_as_resolved": "0.95 eV"}}}, "known_limit": "Our DFT code often warns that a k-mesh, which is shifted off Γ, lacks the crystal's symmetry. For 107 bulk crystals with that warning, the HSE06 gaps were within 0.1 eV of VASP's. Its effect on the slabs is untested.", "warnings": ["Nothing tests how far the two crystals would react in time, or whether this interface could be grown. Other faces, endings or oxygen contents can give very different values."], "caution": "Some of these results are doubtful; see the notes after them.", "substrate": {"formula": "NaI", "space_group": "Fm-3m", "lattice_lengths_A": [6.381, 6.381, 6.381], "face": "(100)", "cells_in_the_ending": 1, "outer_planes_before_relaxing": "NaI, NaI at 3.2 Å", "on_the_relaxed_bare_face": "each element's outermost atom lies at a depth of 0.0 Å for I and 0.2 Å for Na", "hse06_gap_eV": 4.47, "r2scan_rvv10_gap_without_spin_orbit_coupling_eV": 4.49, "spin_orbit_coupling_included": true, "bare_ionisation_energy_eV": 6.12, "bare_electron_affinity_eV": 1.65}, "film": {"formula": "RbHgF3", "space_group": "Pm-3m", "lattice_lengths_A": [4.53, 4.53, 4.53], "face": "(100)", "cells_in_the_ending": 1, "outer_planes_before_relaxing": "HgF₂, RbF at 2.3 Å", "on_the_relaxed_bare_face": "each element's outermost atom lies at a depth of 0.0 Å for Hg, 0.1 Å for F and 2.3 Å for Rb", "note": "The lattice lengths are the unstrained crystal's, and the bare levels the strained film's.", "hse06_gap_eV": 2.22, "r2scan_rvv10_gap_without_spin_orbit_coupling_eV": 1.08, "spin_orbit_coupling_included": true, "bare_ionisation_energy_eV": 6.39, "bare_electron_affinity_eV": 4.17}, "fit": "1 cell of RbHgF₃(100) on 1 of NaI(100), with [001] along [011], in 20.4 Å² and 37 atoms; the film is strained by −0.4% and −0.4% in the plane and +0.5% along its normal", "values": {"valence_offset_eV": -1.31, "conduction_offset_eV": -3.55, "work_of_separation_J_per_m2": 0.88, "shortest_distance_across_A": 2.31, "interface_dipole_eV": -1.04, "alignment": "staggered (type II), with the lower conduction edge in RbHgF₃ and the higher valence edge in NaI"}, "standard_errors": {}, "definitions": {"valence_offset_eV": "The film's valence edge less the substrate's.", "conduction_offset_eV": "The film's conduction edge less the substrate's.", "work_of_separation_J_per_m2": "The energy to part the interface into two relaxed slabs, with the film still strained.", "shortest_distance_across_A": "The shortest distance between an atom of the substrate and one of the film.", "interface_dipole_eV": "How far joining raises the film's levels against the substrate's, from where a common vacuum level puts them."}, "search": ["the learned potential PET-MAD, with D3's dispersion, relaxed 32 placings of 2 pairs of endings, and has a work of separation of 0.86 J/m² for this one", "NaI ends, before relaxing and in one cell of its face, in NaI, NaI at 3.2 Å", "RbHgF₃ ends, before relaxing and in one cell of its face, in HgF₂, RbF at 2.3 Å"], "other_endings": ["in the same DFT with RbHgF₃ ending in RbF, HgF₂ at 2.3 Å, which ranks 0.47 J/m² behind: valence offset −1.82 eV, conduction offset −4.06 eV, dipole −1.83 eV and work of separation 0.43 J/m², with a bare ionisation energy of 6.11 eV for RbHgF₃ and F–Na nearest across (its joined cell's furthest atom, of Rb, moved 0.67 Å; less sure, for a field in a slab)"], "bonding": "shortest distance across 2.31 Å (F–Na, the film's atom first); contacts within 1.17 times their covalent radii and 0.7 Å of both atoms' shortest: F–Na 9.8 per nm² at 2.31–2.32 Å, Hg–I 4.9 per nm² at 2.74 Å", "structure": {"cell_A": [[4.512, 0.0, 0.0], [0.0, 4.512, 0.0], [0.0, 0.0, 53.76]], "symbols": "Na I Na I Na I Na I Na I Na I Rb F Hg F F Rb F Hg F F Rb F Hg F F Rb F Hg F F Rb F Hg F F", "substrate_atoms": 12, "positions_from_the_learned_potential_A": [[2.26, 2.26, 7.5], [0.01, 4.51, 7.33], [0.01, 0.0, 10.54], [2.26, 2.26, 10.61], [2.26, 2.26, 13.76], [0.0, 0.0, 13.76], [0.0, 0.0, 16.95], [2.26, 2.26, 16.95], [2.26, 2.23, 20.07], [4.51, 0.0, 20.17], [4.5, 0.09, 24.55], [2.1, 2.42, 23.28], [0.21, 4.32, 46.01], [2.46, 2.08, 46.43], [2.47, 2.07, 44.2], [2.46, 4.33, 44.08], [0.21, 2.06, 44.08], [0.21, 4.32, 41.83], [2.48, 2.08, 41.92], [2.48, 2.07, 39.65], [2.48, 4.33, 39.65], [0.22, 2.07, 39.65], [0.22, 4.33, 37.37], [2.48, 2.07, 37.37], [2.48, 2.07, 35.1], [2.48, 4.33, 35.1], [0.22, 2.07, 35.1], [0.22, 4.33, 32.82], [2.48, 2.07, 32.82], [2.48, 2.07, 30.54], [2.48, 4.33, 30.54], [0.22, 2.07, 30.54], [0.23, 4.33, 28.44], [2.44, 2.14, 28.25], [2.47, 2.09, 26.01], [2.88, 4.32, 26.17], [0.25, 1.68, 26.2]], "relaxed_positions_A": [[2.26, 2.26, 7.5], [0.01, 4.51, 7.33], [0.01, 0.0, 10.54], [2.26, 2.26, 10.61], [2.26, 2.26, 13.76], [0.0, 0.0, 13.76], [0.0, 0.0, 16.95], [2.26, 2.26, 16.95], [2.28, 2.23, 20.05], [4.52, -0.01, 20.21], [4.47, 0.09, 24.62], [2.09, 2.44, 23.32], [0.22, 4.32, 46.0], [2.47, 2.07, 46.42], [2.48, 2.07, 44.19], [2.47, 4.32, 44.07], [0.22, 2.05, 44.07], [0.22, 4.31, 41.82], [2.49, 2.07, 41.91], [2.49, 2.07, 39.64], [2.49, 4.32, 39.64], [0.23, 2.07, 39.64], [0.23, 4.32, 37.36], [2.49, 2.07, 37.36], [2.49, 2.07, 35.09], [2.49, 4.32, 35.09], [0.23, 2.07, 35.09], [0.23, 4.32, 32.81], [2.49, 2.07, 32.81], [2.49, 2.07, 30.53], [2.49, 4.32, 30.53], [0.23, 2.07, 30.53], [0.24, 4.31, 28.42], [2.43, 2.14, 28.26], [2.46, 2.1, 26.01], [2.87, 4.33, 26.24], [0.23, 1.7, 26.26]], "largest_force_eV_per_A": 0.05}, "notes_on_the_results": {"warnings": ["The joined cell has rearranged, moving an atom of Na in NaI by 1.3 Å, and another search could end elsewhere."]}, "run_times": ["structure search with the learned potential PET-MAD and D3 (37 atoms): 141 s on 16 vCPUs (AMD EPYC).", "r²SCAN+rVV10 potentials and edges of a bulk crystal in our DFT code, 2 runs (2 to 5 atoms): 4 to 7 s each on 16 vCPUs (AMD EPYC, Intel Xeon).", "HSE06 band edges of a bulk crystal in our DFT code, 2 runs (2 to 5 atoms): 5 s each on 16 vCPUs (AMD EPYC).", "r²SCAN+rVV10 relaxation of a slab in our DFT code, 5 runs (12 to 37 atoms): 23 to 101 s each on 16 vCPUs (AMD EPYC).", "r²SCAN+rVV10 single point of a slab in our DFT code, 5 runs (12 to 37 atoms): 13 to 56 s each on 16 vCPUs (AMD EPYC, Intel Xeon)."]}